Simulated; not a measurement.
{"property": "how strain changes a point defect's energies", "host": "rutile SnO2", "formula": "SnO2", "defect": "In on a site of Sn paired with In on a site of Sn", "symbol": "In_Sn–In_Sn", "method": "Plane-wave PAW DFT, in a supercell of 120 sites with one k-point away from Γ, Gaussian smearing of 0.01 eV and no symmetry, at 0 K and without vibrations, dispersion or spin–orbit coupling. Each charge starts from its own lowest site, structure and spin, which a search of many sites, rebonded shapes and random moves had found in r²SCAN and HSE06, without strain and with an older build. HSE06 relaxed the atoms to 0.005 eV/Å without strain, and to 0.01 at each strain of the series. DD-r²SCAN, r²SCAN and HSEsol each moved the atoms again, without strain. Each method has its own lattice and elastic constants, and its cutoff's middle is 510 eV in HSE06, 570 eV in DD-r²SCAN, 570 eV in r²SCAN and 570 eV in HSEsol. DD-r²SCAN is a dielectric-dependent global hybrid on r²SCAN, whose 24.3% of exact exchange is the inverse of r²SCAN's optical permittivity. G₀W₀ gives only the slope of the host's gap, on r²SCAN's orbitals and lattice and among 4×4×4 k-points, and warned that its gap or screening isn't converged. Each relaxed cell was searched for lower electronic states, with an open shell's net spin held. A strained one starts from the unstrained structure and magnetic order, so another form may come lower under strain. Dipoles come from the stress less the perfect supercell's, averaged over the defect's own symmetry. Charged formation energies have Kumagai and Oba's correction, with r²SCAN's static permittivity and its slope in the strain. Their dipoles take the band edge's own slope, in place of the program's estimated offset.", "known_error": "Against measurements, and as a share of their mean size, HSE06 missed the volumes of 12 dopants in Si, Ge, GaAs and diamond by 20% on average, the pressure shifts of 16 levels in Si, Ge, GaAs and InP by 19%, and the traceless dipoles of 6 defects in Si and diamond by 26%, with every clear sign right. Most of those levels' shifts are largely the band's own. No other host was checked, and so no oxide or nitride.", "definitions": "Strain and stress are positive in tension. The conventional cell's a lies along x and its b in the plane of x and y, and tensors are listed as xx, yy, zz, yz, xz and xy. The elastic dipole is minus the formation energy's slope in the strain, with the atoms' chemical potentials fixed. The relaxation volume is that energy's slope in the pressure, where 1 Å³ is 6.24 meV/GPa. It's the crystal's change of volume at a fixed number of sites. An atom's listed neighbours are only its nearest, and may leave out bonds that are over about a tenth longer. A charged defect's values depend on where its electrons go, and have the Fermi level tied to the valence band's top unless they name the conduction band. Where a strain splits either edge, dipoles and slopes take its mean, while the series takes the highest valence state and the lowest conduction one. Under biaxial strain the crystal is a film on the named plane with a free face, and under uniaxial stress a bar along the named direction with free sides, both by linear elasticity. Slopes are for the printed orientation under each equivalent plane or direction. The series takes at each sign the one that lowers the energy most, as if the defect could turn. Each charge is oriented and turned by itself, so the difference of two charges' printed slopes needn't be a level's. The values hold only for the printed form and its copies under the host's symmetry. Any form on an unlike site or along an unlike bond wasn't strained, though it can lie close in energy and have slopes of the other sign.", "notes": ["At the charge -2: In the search this pair lay above its separated parts at every Fermi level, so it isn't bound, and would last only while they can't move.", "By the search it can also take the charge +1, at which it wasn't strained.", "All the methods share a supercell and k-point that needn't have the host's symmetry. Where an unpaired electron has nearly equal orbitals to choose from, that can pick one or turn the dipole.", "r²SCAN has no value for the charge 0, since a carrier spread over the supercell.", "r²SCAN has no value for the charge -1, since its spin was shared out differently."], "host_crystal": {"space_group": "P4_2/mnm", "a_b_c_Å": {"HSE06": [4.755, 4.755, 3.188], "DD-r²SCAN": [4.721, 4.721, 3.172], "r²SCAN": [4.76, 4.76, 3.201], "HSEsol": [4.718, 4.718, 3.172]}, "volume_per_atom_Å3": {"HSE06": 12.01, "DD-r²SCAN": 11.78, "r²SCAN": 12.08, "HSEsol": 11.77}, "bulk_modulus_GPa": {"HSE06": 206, "DD-r²SCAN": 227, "r²SCAN": 203, "HSEsol": 220}, "elastic_constants_in_HSE06_GPa": {"C11": 259, "C12": 173, "C13": 155, "C33": 454, "C44": 101, "C66": 206}, "band_gap_eV": {"HSE06": 2.94, "DD-r²SCAN": 4.32, "r²SCAN": 1.78, "HSEsol": 3.08}, "gap_under_pressure_meV_per_GPa": {"HSE06": 55.0, "DD-r²SCAN": 53.7, "r²SCAN": 53.5, "HSEsol": 53.4, "G₀W₀": 69.0}, "dipole_to_add_per_unit_charge_for_the_conduction_band_in_HSE06_eV": [10.5, 10.5, 15.2, 0.0, 0.0, 0.0]}, "states": [{"charge": 0, "net_spin_μB": 2, "structure_in_HSE06": {"point_group_within_0.04_Å": "1", "in_words": "One In has 6 O at 2.06 to 2.23 Å, and lies on a site of Sn, which in the perfect crystal has 6 neighbours at a mean 2.06 Å. One In has 6 O at 2.06 to 2.29 Å, and lies 0.25 Å from a site of Sn, which in the perfect crystal has 6 neighbours at a mean 2.06 Å. The largest moments, in μB, are 0.86 on O and 0.84 on O.", "nearest_atoms_Å": ["In 1.32 -1.32 0.79", "In -1.32 1.32 -0.79", "O 2.77 -2.80 0.78", "O -2.12 2.12 -2.51", "O -2.14 2.13 0.93", "O 0.34 2.60 -0.80", "O -2.58 -0.36 -0.80", "O 0.29 -2.16 2.45", "O 0.27 -2.14 -0.88", "O 2.13 -0.26 -0.88", "O 2.16 -0.27 2.44", "O -0.25 0.25 0.86", "O -0.21 0.21 -2.46"]}, "Bader_charges_and_volumes_in_HSE06": "In +2.04 e and 11.2 Å³; In +2.04 e and 11.3 Å³; the perfect host's O -1.32 e and 13.1 Å³; the perfect host's Sn +2.64 e and 9.8 Å³", "elastic_dipole_eV": {"HSE06": [12.9, 13.2, 16.7, 0.2, -0.4, -10.3], "DD-r²SCAN": [14.0, 14.4, 17.6, 0.2, -0.4, -11.1], "HSEsol": [12.8, 13.2, 16.2, 0.2, -0.4, -9.8]}, "relaxation_volume_Å3": {"HSE06": 10.6, "DD-r²SCAN": 10.4, "HSEsol": 9.9}, "slopes_of_the_formation_energy": {"meV_per_%_of_biaxial_strain": {"(0 0 1)": {"HSE06": -147, "DD-r²SCAN": -161, "HSEsol": -145}}, "meV_per_%_of_strain_under_uniaxial_stress": {"[1 0 0]": {"HSE06": -28, "DD-r²SCAN": -29, "HSEsol": -26}, "[0 1 0]": {"HSE06": -34, "DD-r²SCAN": -35, "HSEsol": -32}}}}, {"charge": -1, "net_spin_μB": 1, "structure_in_HSE06": {"point_group_within_0.04_Å": "1", "in_words": "One In has 6 O at 2.05 to 2.21 Å, and lies on a site of Sn, which in the perfect crystal has 6 neighbours at a mean 2.06 Å. One In has 6 O at 2.08 to 2.24 Å, and lies on a site of Sn, which in the perfect crystal has 6 neighbours at a mean 2.06 Å. The largest moments, in μB, are 0.86 on O.", "nearest_atoms_Å": ["In 1.28 -1.28 0.82", "In -1.28 1.28 -0.82", "O 2.71 -2.75 0.82", "O -2.17 2.18 -2.48", "O 0.30 2.68 -0.76", "O -2.67 -0.31 -0.75", "O 0.22 -2.10 -0.83", "O 2.10 -0.22 -0.82", "O -2.16 2.15 0.91", "O 0.23 -2.11 2.48", "O 2.11 -0.23 2.48", "O -0.28 0.28 -2.43", "O -0.28 0.28 0.92"]}, "Bader_charges_and_volumes_in_HSE06": "In +2.04 e and 11.1 Å³; In +2.04 e and 11.2 Å³", "elastic_dipole_eV": {"HSE06": [12.2, 12.4, 15.4, 0.4, -0.4, -4.6], "DD-r²SCAN": [13.2, 13.4, 16.2, 0.4, -0.4, -4.9], "HSEsol": [12.3, 12.5, 15.0, 0.4, -0.4, -4.4]}, "relaxation_volume_Å3": {"HSE06": 10.0, "DD-r²SCAN": 9.7, "HSEsol": 9.4}, "relaxation_volume_with_the_Fermi_level_at_the_conduction_band_Å3": {"HSE06": 1.2, "DD-r²SCAN": 1.1, "HSEsol": 0.8}, "slopes_of_the_formation_energy": {"meV_per_%_of_biaxial_strain": {"(0 0 1)": {"HSE06": -141, "DD-r²SCAN": -154, "HSEsol": -142}}, "meV_per_%_of_strain_under_uniaxial_stress": {"[1 0 0]": {"HSE06": -28, "DD-r²SCAN": -29, "HSEsol": -27}, "[0 1 0]": {"HSE06": -31, "DD-r²SCAN": -32, "HSEsol": -30}}}}, {"charge": -2, "net_spin_μB": 0, "structure_in_HSE06": {"point_group_within_0.1_Å": "m", "in_words": "One In has 6 O at 2.08 to 2.15 Å, and lies on a site of Sn, which in the perfect crystal has 6 neighbours at a mean 2.06 Å. One In has 6 O at 2.09 to 2.16 Å, and lies on a site of Sn, which in the perfect crystal has 6 neighbours at a mean 2.06 Å.", "nearest_atoms_Å": ["In 1.18 -1.18 0.80", "In -1.18 1.18 -0.80", "O -0.28 0.29 0.87", "O -2.70 -0.32 -0.81", "O 2.68 -2.70 0.79", "O 0.32 2.69 -0.81", "O -0.24 0.25 -2.48", "O 0.27 -2.16 2.47", "O 0.25 -2.14 -0.88", "O 2.14 -0.25 -0.88", "O -2.13 2.13 -2.47", "O -2.15 2.15 0.87", "O 2.17 -0.27 2.47"]}, "Bader_charges_and_volumes_in_HSE06": "In +2.05 e and 11.1 Å³; In +2.04 e and 11.1 Å³", "elastic_dipole_eV": {"HSE06": [12.7, 12.7, 15.3, 0.2, -0.2, 0.3], "DD-r²SCAN": [13.7, 13.7, 16.0, 0.2, -0.2, 0.3], "r²SCAN": [12.4, 12.4, 14.6, 0.2, -0.2, 0.3], "HSEsol": [12.8, 12.8, 15.0, 0.2, -0.2, 0.3]}, "relaxation_volume_Å3": {"HSE06": 10.2, "DD-r²SCAN": 9.9, "r²SCAN": 10.1, "HSEsol": 9.6}, "relaxation_volume_with_the_Fermi_level_at_the_conduction_band_Å3": {"HSE06": -7.4, "DD-r²SCAN": -7.3, "r²SCAN": -7.1, "HSEsol": -7.5}, "slopes_of_the_formation_energy": {"meV_per_%_of_biaxial_strain": {"(0 0 1)": {"HSE06": -149, "DD-r²SCAN": -162, "r²SCAN": -146, "HSEsol": -151}}, "meV_per_%_of_strain_under_uniaxial_stress": {"[1 0 0], [0 1 0]": {"HSE06": -31, "DD-r²SCAN": -32, "r²SCAN": -29, "HSEsol": -30}}}}], "levels": [{"transition": "(0/-1)", "above_the_valence_band_eV": {"HSE06": 0.61, "DD-r²SCAN": 1.25, "HSEsol": 0.53}, "growth_of_its_distance_from_the_valence_band_meV_per_GPa": {"HSE06": -4, "DD-r²SCAN": -4, "HSEsol": -3}, "growth_of_its_distance_from_the_conduction_band_meV_per_GPa": {"HSE06": 59, "DD-r²SCAN": 58, "HSEsol": 57}}, {"transition": "(-1/-2)", "above_the_valence_band_eV": {"HSE06": 1.15, "DD-r²SCAN": 1.82, "HSEsol": 1.08}, "growth_of_its_distance_from_the_valence_band_meV_per_GPa": {"HSE06": 2, "DD-r²SCAN": 1, "HSEsol": 2}, "growth_of_its_distance_from_the_conduction_band_meV_per_GPa": {"HSE06": 53, "DD-r²SCAN": 53, "HSEsol": 52}}], "agreement_of_the_methods": "Each of the defect's volumes and slopes has 3 to 4 methods. Of the 16 that aren't close to zero, they agree on every sign, and their range is a median 8% of the largest size.", "series_in_HSE06": {"hydrostatic_pressure": {"volume_change_%": [-1.5, 0.0, 1.5], "pressure_GPa": [3.22, 0.0, -2.96], "band_gap_eV": [3.117, 2.944, 2.778], "charge_0": {"change_in_formation_energy_meV": [206, 0, -204], "mean_distance_from_In_to_its_6_nearest_O_Å": [2.13, 2.141, 2.152]}, "charge_-1": {"change_in_formation_energy_meV": [196, 0, -192], "mean_distance_from_In_to_its_6_nearest_O_Å": [2.122, 2.133, 2.144]}, "charge_-2": {"change_in_formation_energy_meV": [202, 0, -199], "mean_distance_from_In_to_its_6_nearest_O_Å": [2.122, 2.133, 2.144]}, "(0/-1)_above_the_valence_band_eV": [0.604, 0.614, 0.626], "(-1/-2)_above_the_valence_band_eV": [1.157, 1.151, 1.144]}, "biaxial_strain_on_(0 0 1)": {"strain_%": [-2.0, -1.0, 0.0, 1.0, 2.0], "stress_GPa": [-6.99, -3.38, 0.0, 3.14, 6.02], "volume_change_per_unit_strain": 1.32, "band_gap_eV": [3.184, 3.058, 2.944, 2.844, 2.76], "rise_of_the_valence_top_beyond_its_mean_slope_meV": [-8, -2, 0, -2, -9], "charge_0": {"change_in_formation_energy_meV": [301, 149, 0, -145, -283], "mean_distance_from_In_to_its_6_nearest_O_Å": [2.127, 2.134, 2.141, 2.149, 2.155]}, "charge_-1": {"change_in_formation_energy_meV": [299, 146, 0, -139, -269], "mean_distance_from_In_to_its_6_nearest_O_Å": [2.118, 2.125, 2.133, 2.141, 2.149]}, "charge_-2": {"change_in_formation_energy_meV": [323, 158, 0, -149, -288], "mean_distance_from_In_to_its_6_nearest_O_Å": [2.117, 2.125, 2.133, 2.141, 2.149]}, "(0/-1)_above_the_valence_band_eV": [0.611, 0.611, 0.614, 0.619, 0.628], "(-1/-2)_above_the_valence_band_eV": [1.175, 1.162, 1.151, 1.141, 1.132]}, "uniaxial_stress_along_[1 0 0]_unless_another_is_named": {"strain_%": [-1.0, 0.0, 1.0], "stress_GPa": [-1.34, 0.0, 1.36], "volume_change_per_unit_strain": 0.27, "band_gap_eV": [2.968, 2.944, 2.923], "charge_0": {"direction": ["[1 0 0]", null, "[0 1 0]"], "change_in_formation_energy_meV": [25, 0, -36], "mean_distance_from_In_to_its_6_nearest_O_Å": [2.139, 2.141, 2.143]}, "charge_-1": {"direction": ["[1 0 0]", null, "[0 1 0]"], "change_in_formation_energy_meV": [28, 0, -31], "mean_distance_from_In_to_its_6_nearest_O_Å": [2.131, 2.133, 2.135]}, "charge_-2": {"change_in_formation_energy_meV": [36, 0, -30], "mean_distance_from_In_to_its_6_nearest_O_Å": [2.131, 2.133, 2.135]}, "(0/-1)_above_the_valence_band_eV": [0.618, 0.614, 0.619], "(-1/-2)_above_the_valence_band_eV": [1.158, 1.151, 1.152]}}, "run_times": ["HSE06 relaxation and search for lower states of the perfect supercell, in the DFT code (120 atoms): 27 s on one H200.", "HSE06 relaxation and search for lower states, in the DFT code, 3 runs (120 atoms): 24 to 32 s each on one H100.", "HSE06 relaxations and searches for lower states under strain of the perfect supercell, in the DFT code, 3 runs (120 atoms): 38 to 43 s each on one H200.", "HSE06 relaxations and searches for lower states under strain of the perfect supercell, in the DFT code (120 atoms): 67 s on one H100.", "HSE06 relaxations and searches for lower states under strain, in the DFT code, 3 runs (120 atoms): 168 to 182 s each on one H100.", "DD-r²SCAN relaxation and search for lower states of the perfect supercell, in the DFT code (120 atoms): 31 s on one H200.", "DD-r²SCAN relaxation and search for lower states, in the DFT code, 3 runs (120 atoms): 34 to 40 s each on one H100.", "r²SCAN relaxation and search for lower states of the perfect supercell, in the DFT code (120 atoms): 69 s on 8 vCPUs (AMD EPYC).", "r²SCAN relaxation and search for lower states, in the DFT code, 3 runs (120 atoms): 108 to 406 s each on 8 vCPUs (AMD EPYC 9755).", "HSEsol relaxation and search for lower states of the perfect supercell, in the DFT code (120 atoms): 30 s on one H200.", "HSEsol relaxation and search for lower states, in the DFT code, 3 runs (120 atoms): 36 to 51 s each on one H100."]}